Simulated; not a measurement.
{"series": "Diffusion of Ga along interfaces of Ru (hcp)", "what_changes": "the liner or cap", "about": "These values are gathered from the members' own records, and the series may have further members that aren't given here. A pair of members is compared in the methods that have both. The methods disagree on it if two put it in opposite orders, each by more than any stated margin, and it's otherwise too close to tell if one is within that margin. Signs are counted likewise. A percentage is null where the mean size is within the margin. Agreement between methods doesn't show that they're right.", "quantities": [{"quantity": "activation energy in the easiest direction, in eV", "methods_and_checks": ["r²SCAN forms and saddles in the DFT code, from a learned potential's search, with the other methods as single points on those structures, scaled to their own lattices. They're at 0 K, with one defect in a small periodic cell. Each activation energy counts from the lowest state in its own cell, so an interface that binds the mover can have a higher one than the crystal and still carry more. H, B, C, N and O were made to travel only as interstitials. Guests weren't tried inside the liner or cap. This sort missed its lab check, of activation energies along wires' interfaces. Differences between liners or caps were off by 0.39 eV, or 128% of their measured size. Real liners and caps are often amorphous, and ours are crystals."], "members": [{"member": "coincidence interface of Ru(0001) with Ti-terminated TiN(111)", "r²SCAN": 3.59, "PBEsol": 3.83, "RPBE": 3.37}, {"member": "coincidence interface of Ru(0001) with β-Si3N4(0001)", "r²SCAN": 3.38, "PBEsol": 3.6, "RPBE": 3.18}], "agreement": {"margin": 0.05, "all methods": {"on_each_member's_sign": {"agree": 2, "disagree": 0}, "on_each_pair's_order": {"agree": 1, "disagree": 0}}, "PBEsol against r²SCAN": {"on_each_member's_sign": {"agree": 2, "disagree": 0}, "on_each_pair's_order": {"agree": 1, "disagree": 0}, "mean_difference": 0.23, "mean_absolute_difference_as_percent_of_the_mean_size": 6.6, "mean_absolute_difference_in_changes_between_members_as_percent_of_their_mean_size": 9.5}, "RPBE against r²SCAN": {"on_each_member's_sign": {"agree": 2, "disagree": 0}, "on_each_pair's_order": {"agree": 1, "disagree": 0}, "mean_difference": -0.21, "mean_absolute_difference_as_percent_of_the_mean_size": 6.0, "mean_absolute_difference_in_changes_between_members_as_percent_of_their_mean_size": 9.5}}}, {"quantity": "segregation energy of the lowest state, in eV (negative where it's bound)", "methods_and_checks": ["r²SCAN forms and saddles in the DFT code, from a learned potential's search, with the other methods as single points on those structures, scaled to their own lattices. They're at 0 K, with one defect in a small periodic cell. Each activation energy counts from the lowest state in its own cell, so an interface that binds the mover can have a higher one than the crystal and still carry more. H, B, C, N and O were made to travel only as interstitials. Guests weren't tried inside the liner or cap. This sort missed its lab check, of activation energies along wires' interfaces. Differences between liners or caps were off by 0.39 eV, or 128% of their measured size. Real liners and caps are often amorphous, and ours are crystals."], "members": [{"member": "coincidence interface of Ru(0001) with Ti-terminated TiN(111)"}, {"member": "coincidence interface of Ru(0001) with β-Si3N4(0001)", "r²SCAN": -1.13, "PBEsol": -1.22, "RPBE": -1.1}]}, {"quantity": "activation energy in the easiest direction less the perfect crystal's, in eV", "methods_and_checks": ["r²SCAN forms and saddles in the DFT code, from a learned potential's search, with the other methods as single points on those structures, scaled to their own lattices. They're at 0 K, with one defect in a small periodic cell. Each activation energy counts from the lowest state in its own cell, so an interface that binds the mover can have a higher one than the crystal and still carry more. H, B, C, N and O were made to travel only as interstitials. Guests weren't tried inside the liner or cap. This sort missed its lab check, of activation energies along wires' interfaces. Differences between liners or caps were off by 0.39 eV, or 128% of their measured size. Real liners and caps are often amorphous, and ours are crystals."], "members": [{"member": "coincidence interface of Ru(0001) with Ti-terminated TiN(111)", "r²SCAN": -1.07, "PBEsol": -1.11, "RPBE": -0.99}, {"member": "coincidence interface of Ru(0001) with β-Si3N4(0001)", "r²SCAN": -1.28, "PBEsol": -1.33, "RPBE": -1.17}], "agreement": {"margin": 0.05, "all methods": {"on_each_member's_sign": {"agree": 2, "disagree": 0}, "on_each_pair's_order": {"agree": 1, "disagree": 0}}, "PBEsol against r²SCAN": {"on_each_member's_sign": {"agree": 2, "disagree": 0}, "on_each_pair's_order": {"agree": 1, "disagree": 0}, "mean_difference": -0.045, "mean_absolute_difference_as_percent_of_the_mean_size": 3.8, "mean_absolute_difference_in_changes_between_members_as_percent_of_their_mean_size": 4.8}, "RPBE against r²SCAN": {"on_each_member's_sign": {"agree": 2, "disagree": 0}, "on_each_pair's_order": {"agree": 1, "disagree": 0}, "mean_difference": 0.095, "mean_absolute_difference_as_percent_of_the_mean_size": 8.1, "mean_absolute_difference_in_changes_between_members_as_percent_of_their_mean_size": 14.3}}}, {"quantity": "activation energy of that mover's dilute flux in the easiest direction less the perfect crystal's, in eV (with the segregation energy counted)", "methods_and_checks": ["r²SCAN forms and saddles in the DFT code, from a learned potential's search, with the other methods as single points on those structures, scaled to their own lattices. They're at 0 K, with one defect in a small periodic cell. Each activation energy counts from the lowest state in its own cell, so an interface that binds the mover can have a higher one than the crystal and still carry more. H, B, C, N and O were made to travel only as interstitials. Guests weren't tried inside the liner or cap. This sort missed its lab check, of activation energies along wires' interfaces. Differences between liners or caps were off by 0.39 eV, or 128% of their measured size. Real liners and caps are often amorphous, and ours are crystals."], "members": [{"member": "coincidence interface of Ru(0001) with Ti-terminated TiN(111)", "r²SCAN": -1.6, "PBEsol": -1.68, "RPBE": -1.48}, {"member": "coincidence interface of Ru(0001) with β-Si3N4(0001)", "r²SCAN": -2.41, "PBEsol": -2.55, "RPBE": -2.27}], "agreement": {"margin": 0.05, "all methods": {"on_each_member's_sign": {"agree": 2, "disagree": 0}, "on_each_pair's_order": {"agree": 1, "disagree": 0}}, "PBEsol against r²SCAN": {"on_each_member's_sign": {"agree": 2, "disagree": 0}, "on_each_pair's_order": {"agree": 1, "disagree": 0}, "mean_difference": -0.11, "mean_absolute_difference_as_percent_of_the_mean_size": 5.5, "mean_absolute_difference_in_changes_between_members_as_percent_of_their_mean_size": 7.4}, "RPBE against r²SCAN": {"on_each_member's_sign": {"agree": 2, "disagree": 0}, "on_each_pair's_order": {"agree": 1, "disagree": 0}, "mean_difference": 0.13, "mean_absolute_difference_as_percent_of_the_mean_size": 6.5, "mean_absolute_difference_in_changes_between_members_as_percent_of_their_mean_size": 2.5}}}]}